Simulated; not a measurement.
{"formula": "FrTlPb", "space_group": "Cm", "property": "relaxed structure and formation energy", "method": {"name": "r²SCAN", "program": "our DFT code", "known_error": "On alloys and other crystals with few anions or none in our tests, it missed measured formation enthalpies by 0.05 eV per atom and volumes by 1.5% on average."}, "notes": ["A learned potential took the relaxation's first steps, and DFT finished it. No distortion of lower symmetry was looked for, except any that an order of spins or orbitals brings, so the crystal may be unstable against one.", "The values with spin–orbit coupling rest on a further run, with no atom moved. All the others leave it out. In our tests on six compounds, our DFT code and VASP differed by 0.01 eV per atom on average in the coupling's effect on the formation energy.", "The hull is built from a list of measured and predicted phases of these elements, in the same method. Most of those were relaxed by a learned potential and then loosely by DFT, which in a few left the potential's cell as it was.", "The states at the Fermi level are averaged over about 0.1 eV.", "A label such as Fr1 counts that element's sites, in the structure's order.", "Our list of phases has no other structure of this formula, so none was compared.", "Nearly all the compounds of Fr from which the hull is built are copies of like elements' compounds, so a missing competing phase is likelier than usual.", "Francium has no stable isotope, so this crystal is radioactive."], "values": {"formation_energy_eV_per_atom": -0.225, "energy_above_hull_meV_per_atom": 9, "band_gap_eV": 0.0, "states_at_fermi_level_per_eV_per_atom": 0.4, "unenhanced_sommerfeld_coefficient_mJ_per_K2_per_mol_of_atoms": 0.94, "density_g_per_cm3": 7.58, "volume_Å3_per_atom": 46.34, "magnetic_order": "none", "formation_energy_with_spin_orbit_eV_per_atom": -0.273, "band_gap_with_spin_orbit_eV": 0.0, "states_at_fermi_level_with_spin_orbit_per_eV_per_atom": 0.41, "dimensions_of_bonding": 3, "is_polar": true, "nearest_neighbours_Å": {"Pb–Pb": 3.16, "Tl–Pb": 3.24, "Fr–Tl": 3.96, "Fr–Pb": 4.05}, "neighbours": {"Fr1": "4 Pb (2 at 4.05 and 2 at 4.21 Å), 4 Tl (2 at 4.14, 1 at 4.21 and 1 at 4.26 Å) and 3 Fr (2 at 4.56 and 1 at 4.76 Å)", "Fr2": "4 Tl (2 at 3.96 and 2 at 4.13 Å), 4 Pb (2 at 4.18, 1 at 4.25 and 1 at 4.26 Å) and 3 Fr (2 at 4.56 and 1 at 4.76 Å)", "Tl1": "3 Pb (1 at 3.24 and 2 at 3.27 Å), 2 Tl at 3.28 Å and 4 Fr (2 at 3.96, 1 at 4.21 and 1 at 4.26 Å)", "Tl2": "3 Pb (2 at 3.26 and 1 at 3.28 Å), 2 Tl at 3.28 Å and 4 Fr (2 at 4.13 and 2 at 4.14 Å)", "Pb1": "2 Pb at 3.16 Å, 3 Tl (1 at 3.24 and 2 at 3.26 Å) and 4 Fr (2 at 4.05, 1 at 4.25 and 1 at 4.26 Å)", "Pb2": "2 Pb at 3.16 Å, 3 Tl (2 at 3.27 and 1 at 3.28 Å) and 4 Fr (2 at 4.18 and 2 at 4.21 Å)"}, "lowest_mixture_of_other_formulas": [{"formula": "FrPb", "space_group": "I4_1/acd", "share_of_atoms": 0.667, "formation_energy_eV_per_atom": -0.351, "structure_is_by_analogy": true}, {"formula": "Tl", "share_of_atoms": 0.333}], "energy_above_that_mixture_meV_per_atom": 9}, "structure": {"cell": {"a": 16.729, "b": 4.563, "c": 8.356, "beta": 119.33}, "sites": [["Fr", "2a", 0, 0, 0], ["Fr", "2a", 0.3266, 0, 0.3262], ["Tl", "2a", 0.0488, 0, 0.551], ["Tl", "2a", 0.6623, 0, 0.4603], ["Pb", "2a", 0.2709, 0, 0.772], ["Pb", "2a", 0.6667, 0, 0.8567]], "relaxed_in": "r²SCAN", "before_relaxation": {"source": "a guess, made by putting other elements into another crystal's structure, with its cell estimated from like compounds, by learned potentials and a fit to DFT's volumes", "space_group": "Cm", "cell": {"a": 16.505, "b": 4.635, "c": 8.251, "beta": 119.27}, "sites": [["Fr", "2a", 0, 0, 0], ["Fr", "2a", 0.3279, 0, 0.3277], ["Tl", "2a", 0.0491, 0, 0.5491], ["Tl", "2a", 0.6657, 0, 0.4578], ["Pb", "2a", 0.2751, 0, 0.779], ["Pb", "2a", 0.6684, 0, 0.8628]]}}, "notes_on_the_results": {"notes": ["The formation energy is relative to bcc Fr (a calculated form, as the solid has never been made), hcp Tl and fcc Pb.", "The relaxed crystal is itself among the listed phases, one built by analogy with a form of CsTlPb.", "No moments survive from a start with parallel spins."]}, "run_times": {"relaxation_and_ground_state": ["The learned potential PET-MAD, first guess at the structure, which DFT may not use (6 atoms): 11 s on 4 vCPUs (AMD EPYC).", "Our DFT code, r²SCAN single point, 3 runs (6 atoms): from 47 s (135 k-points, light settings) to 2.3 min (45 k-points, spin-polarised) on 4 vCPUs (Intel Xeon), summing to 4.6 min.", "Our DFT code, r²SCAN relaxation, 2 runs (6 atoms): 2.8 min (324 k-points, 7 steps) and 3.0 min (135 k-points, 8 steps) on 16 vCPUs (Intel Xeon).", "Our DFT code, r²SCAN single point with band energies (6 atoms, 200 k-points, bands at 214 k-points): 94 s on 16 vCPUs (Intel Xeon).", "Our DFT code, r²SCAN single point with density of states (6 atoms, 80 k-points, 640-point k-mesh for the density of states): 12 s on 16 vCPUs (AMD EPYC).", "Our DFT code, r²SCAN+SOC single point with density of states (6 atoms, 80 k-points, 640-point k-mesh for the density of states): 3.4 min on 16 vCPUs (Intel Xeon).", "Together these used 3.2 vCPU-hours."]}}